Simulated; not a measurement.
{"formula": "Fr2GaCl5", "space_group": "I4mm", "property": "relaxed structure and formation energy", "method": {"name": "r²SCAN+rVV10", "program": "dft", "known_error": "On compounds with a large volume per atom in our tests, it missed measured formation enthalpies by 0.06 eV per atom and volumes by 1.7% on average."}, "notes": ["A learned potential took the relaxation's first steps, and DFT finished it. No distortion of lower symmetry was looked for, except any that an order of spins or orbitals brings, so the crystal may be unstable against one.", "The values with spin–orbit coupling rest on a further run, with no atom moved. All the others leave it out.", "The hull is built from a list of measured and predicted phases of these elements, in the same method. Most of those were relaxed by a learned potential and then loosely by DFT, which in a few left the potential's cell as it was.", "A label such as Cl1 counts that element's sites, in the structure's order.", "The formation energy is relative to bcc Fr (a calculated form, as the solid has never been made), α-Ga and Cl₂ molecules.", "Our list of phases has no other structure of this formula, so none was compared.", "Nearly all the compounds of Fr from which the hull is built are copies of like elements' compounds, so a missing competing phase is likelier than usual.", "Francium has no stable isotope, so this crystal is radioactive.", "The gap of a halide in r²SCAN+rVV10 is typically 25 to 35% too narrow, by our tests."], "values": {"formation_energy_eV_per_atom": -1.9, "energy_above_hull_meV_per_atom": 36, "band_gap_eV": 3.96, "gap_is_direct": true, "least_direct_gap_eV": 3.96, "density_g_per_cm3": 4.15, "volume_Å3_per_atom": 34.63, "magnetic_order": "none", "formation_energy_with_spin_orbit_eV_per_atom": -1.899, "band_gap_with_spin_orbit_eV": 3.96, "least_direct_gap_with_spin_orbit_eV": 3.96, "dimensions_of_bonding": 3, "is_polar": true, "nearest_neighbours_Å": {"Ga–Cl": 2.22, "Fr–Cl": 3.61}, "neighbours": {"Fr": "10 Cl (4 at 3.61, 4 at 3.67 and 2 at 3.76 Å)", "Ga": "5 Cl (1 at 2.22 and 4 at 2.33 Å) [GaCl₅ square pyramid]", "Cl1": "1 Ga at 2.22 Å and 4 Fr at 3.76 Å", "Cl2": "1 Ga at 2.33 Å and 4 Fr (2 at 3.61 and 2 at 3.67 Å)"}, "lowest_mixture_of_other_formulas": [{"formula": "FrGaCl4", "space_group": "Pnma", "share_of_atoms": 0.75, "formation_energy_eV_per_atom": -1.826, "structure_is_by_analogy": true}, {"formula": "FrCl", "space_group": "Pm-3m", "share_of_atoms": 0.25, "formation_energy_eV_per_atom": -2.266, "structure_is_by_analogy": true}], "energy_above_that_mixture_meV_per_atom": 36}, "structure": {"cell": {"a": 7.509, "c": 9.826}, "sites": [["Fr", "4b", 0, 0.5, 0], ["Ga", "2a", 0, 0, 0.204], ["Cl", "2a", 0, 0, 0.9782], ["Cl", "8c", 0.2145, 0.2145, 0.2543]], "relaxed_in": "r²SCAN+rVV10", "before_relaxation": {"source": "a guess, made by putting other elements into another crystal's structure, with its cell estimated from like compounds, by learned potentials and a fit to DFT's volumes", "space_group": "I4mm", "cell": {"a": 7.675, "c": 9.8}, "sites": [["Fr", "4b", 0, 0.5, 0], ["Ga", "2a", 0, 0, 0.2046], ["Cl", "2a", 0, 0, 0.9761], ["Cl", "8c", 0.2129, 0.2129, 0.2557]]}}, "notes_on_the_results": {"notes": ["The relaxed crystal is itself among the listed phases, one built by analogy with a form of Cs₂GaCl₅.", "No moments survive from a start with parallel spins.", "The band gap is direct, at Γ."]}, "run_times": {"relaxation_and_ground_state": ["The learned potential PET-MAD, first guess at the structure, which DFT may not use (8 atoms): 15 s on 4 vCPUs (AMD EPYC).", "r²SCAN+rVV10 single point, 3 runs (8 atoms): from 43 s (3×3×3 k-mesh) to 97 s (45 k-points, spin-polarised) on 4 vCPUs (Intel Xeon), summing to 3.2 min.", "r²SCAN+rVV10 relaxation (8 atoms, 45 k-points, 8 steps): 4.5 min on 4 vCPUs (Intel Xeon).", "r²SCAN+rVV10 single point with band energies, 2 runs (8 atoms, 45 k-points): 34 s (bands at 3 k-points) and 53 s (bands at 37 k-points) on 4 vCPUs (Intel Xeon).", "r²SCAN+rVV10+SOC single point with band energies (8 atoms, 3×3×3 k-mesh, bands at 8 k-points): 33 s on 16 vCPUs (Intel Xeon).", "Together these used 47 vCPU-minutes."]}}